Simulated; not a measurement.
{"material": "amorphous Ge₂₇Si₁₄Ga₇S₄₅.₂Se₆.₈", "family": "chalcogenide glasses", "design": {"Ge": 27, "As": 0, "Sb": 0, "Si": 14, "Ga": 7, "chalcogens": {"S": 87, "Se": 13}}, "nominal_atomic_percent": {"Ge": 27, "Si": 14, "Ga": 7, "S": 45.24, "Se": 6.76}, "method": "One small cell of this glass, which a learned potential quenched from the melt. r²SCAN-D3 in the DFT code relaxed the atoms without spin, in a cell whose volume the potential had set, and HSE06 was run on the result. A gap lies between a cell's highest filled and lowest empty levels at Γ. The gap without tail states leaves about four orbitals per hundred atoms out of each band. The formation energy is from the elements' crystals, with no correction. The quench is many orders of magnitude faster than any real melt's, and the glass has no hydrogen or pores, so a deposited film may be denser or lighter. This composition may crystallise or unmix when it is really melted. In tests r²SCAN-D3 lowered the potential's resting cells by 20 to 75 meV/atom, so the potential's structures are approximate.", "check_against_measurements": "None of these values has been checked against measurements.", "atoms_in_the_cell": {"Ga": 6, "Ge": 22, "S": 37, "Se": 5, "Si": 11}, "shows_crystalline_order": false, "formation_energy_ev_per_atom": -0.357, "r2scan_gap_ev": 1.142, "r2scan_gap_without_tail_states_ev": 1.897, "hse06_gap_ev": 1.506, "hse06_gap_without_tail_states_ev": 2.329, "relaxation": {"converged": true, "steps": 16, "energy_change_ev": -3.092, "largest_force_left_ev_per_angstrom": 0.042}, "structure_from_the_learned_potential": {"cubic_cell_side_angstrom": 12.811, "positions_angstrom": {"Ga": [[6.681, 5.951, 4.218], [0.569, 7.12, 6.438], [12.036, 2.705, 11.515], [4.89, 1.47, 11.105], [9.745, 0.419, 3.032], [2.838, 4.939, 4.808]], "Ge": [[1.335, 1.61, 4.39], [11.48, 10.318, 11.267], [0.712, 9.716, 1.662], [1.218, 4.097, 1.754], [5.076, 10.547, 5.264], [8.452, 8.529, 10.13], [9.096, 2.862, 2.568], [7.835, 9.267, 1.857], [11.042, 8.1, 12.429], [4.252, 8.408, 4.198], [7.076, 0.492, 10.463], [5.681, 2.076, 1.834], [4.825, 6.673, 8.564], [10.893, 9.359, 5.02], [6.826, 10.162, 6.939], [8.088, 11.341, 3.352], [7.079, 9.062, 12.245], [8.877, 10.762, 5.675], [7.051, 7.938, 8.014], [2.318, 6.393, 8.028], [9.923, 7.933, 1.821], [1.747, 8.544, 3.752]], "S": [[2.388, 4.109, 7.003], [7.941, 5.602, 0.363], [10.818, 1.065, 10.487], [7.868, 1.932, 0.652], [3.787, 9.502, 0.246], [11.307, 6.229, 6.814], [12.433, 2.842, 3.095], [1.062, 6.313, 4.224], [4.605, 6.372, 5.356], [0.124, 9.246, 9.73], [11.285, 9.599, 2.718], [3.508, 11.827, 6.375], [5.915, 11.924, 3.66], [0.415, 3.056, 9.586], [3.589, 0.081, 12.361], [5.47, 4.45, 8.772], [0.438, 7.547, 0.08], [9.686, 10.367, 9.776], [11.043, 2.517, 7.004], [8.119, 6.767, 5.925], [1.336, 5.96, 10.034], [1.512, 0.025, 2.656], [10.294, 6.744, 10.63], [11.116, 4.3, 0.037], [4.848, 6.988, 10.88], [11.075, 0.233, 1.097], [6.657, 11.357, 11.966], [9.181, 12.655, 6.898], [2.94, 3.232, 3.262], [5.278, 2.039, 6.238], [11.558, 12.688, 4.478], [1.036, 2.118, 0.111], [6.345, 12.053, 8.378], [3.922, 10.273, 9.916], [8.326, 3.788, 10.572], [12.677, 12.688, 7.756], [3.559, 1.449, 8.926]], "Se": [[6.952, 3.566, 3.619], [4.985, 3.575, 12.528], [10.346, 6.009, 3.228], [6.079, 7.701, 2.61], [0.473, 9.503, 5.772]], "Si": [[1.246, 7.895, 10.874], [10.173, 7.055, 5.258], [3.488, 8.579, 11.125], [9.489, 5.119, 11.78], [4.515, 11.107, 11.816], [11.937, 1.628, 8.766], [4.207, 3.163, 7.714], [7.274, 3.715, 12.406], [0.014, 1.173, 1.741], [11.12, 0.471, 6.423], [4.758, 0.343, 7.44]]}}, "structure_relaxed_by_dft": {"cubic_cell_side_angstrom": 12.811, "positions_angstrom": {"Ga": [[6.9, 5.994, 4.079], [0.577, 7.111, 6.461], [12.185, 2.735, 11.572], [5.133, 1.291, 10.826], [9.555, 0.574, 3.151], [3.075, 5.321, 4.611]], "Ge": [[0.811, 1.005, 4.792], [11.655, 10.53, 10.907], [0.643, 10.132, 2.185], [1.071, 4.176, 2.022], [5.139, 10.424, 5.232], [8.335, 8.715, 10.301], [9.063, 3.026, 2.451], [8.102, 9.4, 1.807], [11.244, 8.427, 12.377], [4.306, 8.519, 3.761], [7.358, 0.13, 10.179], [5.525, 2.234, 1.648], [4.897, 6.748, 8.765], [10.708, 9.142, 5.256], [6.708, 9.959, 7.11], [8.17, 11.274, 3.499], [6.924, 9.034, 12.375], [8.736, 10.594, 5.815], [7.221, 7.78, 8.162], [2.414, 6.38, 8.003], [10.227, 8.161, 1.851], [1.837, 9.117, 4.324]], "S": [[2.52, 4.307, 6.796], [7.968, 5.499, 0.357], [10.781, 1.158, 10.802], [7.794, 1.948, 0.573], [3.593, 9.661, 0.206], [11.504, 5.907, 6.68], [12.466, 2.654, 3.354], [1.284, 6.735, 4.227], [4.836, 6.642, 5.221], [0.097, 8.982, 9.569], [11.223, 9.881, 3.078], [3.461, 11.712, 6.196], [6.031, 11.967, 3.813], [0.587, 2.83, 9.659], [3.486, 0.166, 11.972], [5.588, 4.506, 8.539], [0.403, 7.403, 12.77], [9.725, 10.301, 9.572], [10.818, 2.44, 7.368], [8.418, 5.928, 5.742], [1.389, 5.8, 9.92], [1.346, 12.554, 2.775], [10.082, 7.029, 10.734], [11.234, 4.479, 12.654], [4.732, 6.875, 11.076], [10.977, 0.189, 1.248], [6.503, 11.35, 11.858], [8.895, 12.602, 6.852], [3.111, 3.664, 3.124], [5.262, 2.022, 6.072], [11.469, 12.747, 4.773], [1.017, 2.185, 0.366], [6.093, 11.998, 8.301], [3.873, 10.108, 9.807], [8.426, 3.873, 10.413], [12.374, 12.489, 8.074], [3.537, 1.533, 8.727]], "Se": [[6.746, 3.653, 3.417], [5.042, 3.516, 12.157], [10.732, 6.101, 2.973], [6.487, 7.681, 2.467], [0.093, 9.491, 6.207]], "Si": [[1.229, 7.745, 10.82], [10.292, 6.715, 5.136], [3.39, 8.527, 11.182], [9.514, 5.204, 11.705], [4.35, 11.112, 11.637], [11.871, 1.546, 9.034], [4.277, 3.231, 7.534], [7.313, 3.701, 12.224], [12.721, 1.101, 1.853], [10.876, 0.424, 6.741], [4.617, 0.34, 7.247]]}}, "run_times": ["a learned potential's quench at 0.5 K/ps in LAMMPS, 4 melts to a run, 4 runs (400 atoms): 7,467 to 8,390 s each on 4 vCPUs (AMD EPYC).", "a learned potential's quench of 6 small cells in LAMMPS (80 atoms): 246 s on 4 vCPUs (AMD EPYC).", "r²SCAN-D3 relaxation, 6 runs (77 to 82 atoms): 88 to 235 s each on 16 vCPUs (AMD EPYC, Intel Xeon).", "r²SCAN-D3 single point, 6 runs (77 to 82 atoms): 10 to 26 s each on 16 vCPUs (AMD EPYC, Intel Xeon).", "HSE06 single point, 6 runs (77 to 82 atoms): 24 to 37 s each on 16 vCPUs (AMD EPYC, Intel Xeon)."]}